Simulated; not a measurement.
{"property": "how strain changes a point defect's energies", "host": "monoclinic ZrO2", "formula": "ZrO2", "defect": "Y on a site of Zr", "symbol": "Y_Zr", "method": "Plane-wave PAW DFT, in a supercell of 144 sites with one k-point away from Γ, Gaussian smearing of 0.01 eV and no symmetry, at 0 K and without vibrations, dispersion or spin–orbit coupling. Each charge starts from its own lowest site, structure and spin, which a search of many sites, rebonded shapes and random moves had found in r²SCAN and HSE06, without strain and with an older build. HSE06 relaxed the atoms to 0.005 eV/Å without strain, and to 0.01 at each strain of the series. DD-r²SCAN and r²SCAN each moved the atoms again, without strain. Each method has its own lattice and elastic constants, and its cutoff's middle is 510 eV in HSE06, 570 eV in DD-r²SCAN and 570 eV in r²SCAN. DD-r²SCAN is a dielectric-dependent global hybrid on r²SCAN, whose 20.6% of exact exchange is the inverse of r²SCAN's optical permittivity. Each relaxed cell was searched for lower electronic states. A strained one starts from the unstrained structure and magnetic order, so another form may come lower under strain. Dipoles come from the stress less the perfect supercell's, averaged over the defect's own symmetry. Charged formation energies have Kumagai and Oba's correction, with r²SCAN's static permittivity and its slope in the strain. Their dipoles take the band edge's own slope, in place of the program's estimated offset.", "known_error": "Against measurements, and as a share of their mean size, HSE06 missed the volumes of 12 dopants in Si, Ge, GaAs and diamond by 20% on average, the pressure shifts of 16 levels in Si, Ge, GaAs and InP by 19%, and the traceless dipoles of 6 defects in Si and diamond by 26%, with every clear sign right. Most of those levels' shifts are largely the band's own. No other host was checked, and so no oxide or nitride.", "definitions": "Strain and stress are positive in tension. The conventional cell's a lies along x and its b in the plane of x and y, and tensors are listed as xx, yy, zz, yz, xz and xy. The elastic dipole is minus the formation energy's slope in the strain, with the atoms' chemical potentials fixed. The relaxation volume is that energy's slope in the pressure, where 1 Å³ is 6.24 meV/GPa. It's the crystal's change of volume at a fixed number of sites. An atom's listed neighbours are only its nearest, and may leave out bonds that are over about a tenth longer. A charged defect's values depend on where its electrons go, and have the Fermi level tied to the valence band's top unless they name the conduction band. Where a strain splits either edge, dipoles and slopes take its mean, while the series takes the highest valence state and the lowest conduction one. Under biaxial strain the crystal is a film on the named plane with a free face, and under uniaxial stress a bar along the named direction with free sides, both by linear elasticity. The values hold only for the printed form and its copies under the host's symmetry. Any form on an unlike site or along an unlike bond wasn't strained, though it can lie close in energy and have slopes of the other sign.", "notes": ["By the search it can also take the charge 0 and +1, at which it wasn't strained."], "host_crystal": {"space_group": "P2_1/c", "a_b_c_Å": {"HSE06": [5.15, 5.197, 5.323], "DD-r²SCAN": [5.135, 5.199, 5.305], "r²SCAN": [5.153, 5.225, 5.33]}, "β_in_HSE06_degrees": 99.6, "volume_per_atom_Å3": {"HSE06": 11.71, "DD-r²SCAN": 11.65, "r²SCAN": 11.8}, "bulk_modulus_GPa": {"HSE06": 203, "DD-r²SCAN": 185, "r²SCAN": 176}, "elastic_constants_in_HSE06_GPa": {"C11": 344, "C12": 177, "C13": 107, "C15": 45, "C22": 393, "C23": 170, "C25": -6, "C33": 293, "C35": 1, "C44": 87, "C46": -10, "C55": 92, "C66": 130}, "band_gap_eV": {"HSE06": 5.3, "DD-r²SCAN": 6.02, "r²SCAN": 4.15}, "gap_under_pressure_meV_per_GPa": {"HSE06": -3.6, "DD-r²SCAN": 1.9, "r²SCAN": 0.8}, "dipole_to_add_per_unit_charge_for_the_conduction_band_in_HSE06_eV": [0.1, 3.7, -3.5, 0.0, -2.1, 0.0]}, "states": [{"charge": -1, "net_spin_μB": 0, "structure_in_HSE06": {"point_group_within_0.1_Å": "1", "in_words": "One Y has 7 O at 2.17 to 2.35 Å, and lies on a site of Zr, which in the perfect crystal has 7 neighbours at a mean 2.15 Å.", "nearest_atoms_Å": ["Y 0.00 0.00 0.00", "O 1.83 -1.12 0.36", "O 1.24 1.62 -0.77", "O -0.73 -1.53 -1.48", "O 0.80 0.73 1.99", "O -1.64 1.20 1.05", "O -1.18 -1.58 1.25", "O -1.17 1.12 -1.70"]}, "Bader_charges_and_volumes_in_HSE06": "Y +2.26 e and 11.5 Å³; the perfect host's O -1.36 e and 12.7 Å³; the perfect host's Zr +2.73 e and 9.8 Å³", "elastic_dipole_eV": {"HSE06": [11.6, 8.8, 5.3, -0.1, 0.6, 1.3], "DD-r²SCAN": [12.0, 9.0, 5.9, -0.1, 0.6, 1.3], "r²SCAN": [11.3, 8.4, 5.4, -0.1, 0.7, 1.2]}, "relaxation_volume_Å3": {"HSE06": 6.4, "DD-r²SCAN": 7.2, "r²SCAN": 7.1}, "relaxation_volume_with_the_Fermi_level_at_the_conduction_band_Å3": {"HSE06": 7.0, "DD-r²SCAN": 6.9, "r²SCAN": 7.0}, "slopes_of_the_formation_energy": {"meV_per_%_of_biaxial_strain": {"(0 0 1)": {"HSE06": -152, "DD-r²SCAN": -149, "r²SCAN": -140}}, "meV_per_%_of_strain_under_uniaxial_stress": {"[1 0 0]": {"HSE06": -71, "DD-r²SCAN": -75, "r²SCAN": -71}}}}], "agreement_of_the_methods": "Each of the defect's volumes and slopes has 3 methods. Of the 4 that aren't close to zero, they agree on every sign, and their range is a median 7% of the largest size.", "series_in_HSE06": {"hydrostatic_pressure": {"volume_change_%": [-1.5, 0.0, 1.5], "pressure_GPa": [2.91, 0.0, -3.05], "band_gap_eV": [5.294, 5.296, 5.311], "charge_-1": {"change_in_formation_energy_meV": [127, 0, -118], "mean_distance_from_Y_to_its_7_nearest_O_Å": [2.251, 2.262, 2.274]}}, "biaxial_strain_on_(0 0 1)": {"strain_%": [-2.0, -1.0, 0.0, 1.0, 2.0], "stress_GPa": [-8.19, -4.09, 0.0, 3.97, 7.74], "volume_change_per_unit_strain": 1.05, "band_gap_eV": [5.553, 5.396, 5.296, 5.226, 5.17], "rise_of_the_valence_top_beyond_its_mean_slope_meV": [-42, -12, 0, -10, -36], "charge_-1": {"change_in_formation_energy_meV": [328, 162, 0, -143, -269], "mean_distance_from_Y_to_its_7_nearest_O_Å": [2.247, 2.253, 2.262, 2.271, 2.28]}}, "uniaxial_stress_along_[1 0 0]": {"strain_%": [-1.0, 0.0, 1.0], "stress_GPa": [-2.3, 0.0, 2.43], "volume_change_per_unit_strain": 0.47, "band_gap_eV": [5.296, 5.296, 5.285], "charge_-1": {"change_in_formation_energy_meV": [70, 0, -72], "mean_distance_from_Y_to_its_7_nearest_O_Å": [2.259, 2.262, 2.264]}}}, "run_times": ["HSE06 relaxation and search for lower states of the perfect supercell, in the DFT code (144 atoms): 37 s on one H200.", "HSE06 relaxation and search for lower states, in the DFT code (144 atoms): 898 s on 16 vCPUs (AMD EPYC).", "HSE06 relaxations and searches for lower states under strain of the perfect supercell, in the DFT code, 2 runs (144 atoms): 54 to 107 s each on one H100.", "HSE06 relaxations and searches for lower states under strain of the perfect supercell, in the DFT code (144 atoms): 51 s on one H200.", "HSE06 relaxations and searches for lower states under strain, in the DFT code (144 atoms): 25,819 s on 16 vCPUs (Intel Xeon).", "DD-r²SCAN relaxation and search for lower states of the perfect supercell, in the DFT code (144 atoms): 49 s on one H200.", "DD-r²SCAN relaxation and search for lower states, in the DFT code (144 atoms): 46 s on one H100.", "r²SCAN relaxation and search for lower states of the perfect supercell, in the DFT code (144 atoms): 147 s on 8 vCPUs (AMD EPYC).", "r²SCAN relaxation and search for lower states, in the DFT code (144 atoms): 451 s on 8 vCPUs (AMD EPYC)."]}